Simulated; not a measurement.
{"reaction": "TaCl5 + SiH3 → TaCl4 + SiH3Cl", "what": "Abstraction in the gas: SiH3 takes Cl from Ta.", "about": "One reaction of two uncharged molecules in the gas. The first is a precursor for atomic layer or chemical vapour deposition, a fragment of one or the product of its earlier exchanges, and the other a co-reactant, etchant, by-product or radical that it may meet. Such reactions run where doses overlap, and are only analogues of those on a surface. The reaction was listed by rule, so the same pair may react faster in another way, and its molecules may never have been made. Each is taken as a monomer, though some, such as BH3 and many of Al's, dimerise. Formulas show which atoms are joined, and no multiple bonds.", "method": {"program": "PySCF 2.15.1, in Gaussian basis sets with density fitting. Elements beyond Kr have scalar-relativistic core potentials, and lighter ones no relativity.", "search": "The learned potential OrbMol-v2 searched each molecule's shapes, conformers and spins. It sought the path from random guesses with the bonds half made, and by drawing the free molecules together, and followed each saddle down on both sides. Isomers of one complex are taken to interconvert freely.", "structures": "The lowest few forms of each molecule and the lowest path's saddles were relaxed in ωB97X-D3(BJ), in def2-TZVP with def2-SVP on C and H. So were that path's intermediates, and the reactants' complex and the deepest one where the potential binds them by over 34 kJ/mol, in one whole spin. That functional also gave the harmonic vibrations (by finite differences), the dipoles, the Mayer bond orders and the Hirshfeld charges, whose free atoms are spherical, spin-restricted Hartree–Fock ones.", "energies": "Single points on those structures in def2-TZVPD, with no counterpoise correction. ωB97M-V is the main method, and each molecule has the spin that is lowest in it. Open shells are unrestricted, and so is a singlet saddle, pair's complex or molecule with a partly filled d shell, where ωB97X-D3(BJ) finds that lower. Those states were tested for stability only in that functional, from which the others start. The d⁰ molecules of Cr, Ru and Os were tested too, unless a doubt says otherwise, but are taken as open shells only where all four functionals prefer that by 8 kJ/mol or more, since exact exchange favours it. Other singlet molecules are restricted and untested. r²SCAN has no exact exchange, and usually puts barriers too low. Spin–orbit coupling is left out, but for the levels of free O, OH and halogen atoms, which are from separate first-order PBE0 runs in our DFT code.", "CCSD(T)": "On restricted Hartree–Fock orbitals with a frozen core, in def2-TZVPP, plus MP2's change on going to def2-QZVPP. It isn't extrapolated to a complete basis. Transition metals' outer s and p shells, and the d shells of Ga to Br and In to I, are correlated in these valence bases with no counterpoise correction, which overbinds their saddles and complexes (by up to 26 kJ/mol, or 39%, in a few tests in MP2).", "thermal_terms": "Ideal gases at 1 bar, of rigid rotors with unscaled harmonic vibrations, each in one conformer. The entropy of modes under about 100 cm⁻¹ is damped by Grimme's formula. All the methods share these terms.", "rates": "Transition-state theory from the free reactants over each saddle, with Eckart's tunnelling. That is in series with their meeting, as hard spheres 5 Å across, and with the products' parting, by detailed balance with such a meeting (or for a single product, with its falling apart at kT/h). They're forward rates, in the limit of high pressure, with any complex in a steady state. An error of 10 kJ/mol changes one eightfold at 300 °C. The shared entropies' error can be tenfold too, and isn't in the spread."}, "known_errors": ["Against measurements on small molecules, ωB97M-V missed three of our five marks. Its reaction enthalpies are off by 7 kJ/mol on average (8%) in 27 cases with no transition metal, which passed, and by 20 (24%) in 14 with one, which missed. Its 16 rates of abstraction are off threefold on average, which passed. Its 12 other rates are off twentyfold, and their changes between like cases by 106%, which missed. The worst are its only two of transition metals: Ti(NMe2)4 with NH3 is ten million times too slow, for no known reason, and Fe(CO)4 with H2, which changes spin, 20,000 times too fast. Its 20 activation energies are off by 7 kJ/mol (42%), which missed. In that order CCSD(T), which lacks that Ti case, is off by 6%, 16%, elevenfold, eightfold and 21%. Four more cases have no calculated rate. Nearly all the rates are of silanes and germanes, and none is of Mo, W, Ru, Rh or Ir, nor of an exchange between centres, a silylation, an addition to an oxo or a transfer of O.", "In 47 random cases with a rate, most of them small, a separate search from other random starts gave one over ten times higher in 1 (2%), by 300,000 times, and over ten times lower in 2.", "DFT refines only the potential's lowest saddle for a stage, unless that fails. "], "molecules": {"TaCl5": {"spin": "singlet", "reacting_bonds": ["Ta–Cl 2.27 Å, order 1.22"], "charges_e": ["Ta +0.61"], "dipole_D": 0.0, "symmetry_number": 6}, "SiH3": {"spin": "doublet", "dipole_D": 0.01, "symmetry_number": 3}, "TaCl4": {"spin": "doublet", "charges_e": ["Ta +0.54"], "dipole_D": 0.01, "symmetry_number": 4}, "SiH3Cl": {"spin": "singlet", "reacting_bonds": ["Si–Cl 2.05 Å, order 1.13"], "charges_e": ["Si +0.34"], "dipole_D": 1.34, "symmetry_number": 3}}, "reaction_enthalpy_at_298_K_kJ_mol": {"ωB97M-V": -120.2, "PW6B95-D3(BJ)": -100.5, "PBE0-D3(BJ)": -96.4, "r²SCAN-D4": -79.3, "CCSD(T)": -100.1, "range": "40.9 kJ/mol, 41% of their mean size", "signs": "agree"}, "of_which_zero_point_kJ_mol": 8.6, "reaction_entropy_at_298_K_J_mol_K": 18.3, "ωB97M-V_reaction_free_energy_at_1_bar_kJ_mol": {"100 °C": -126.9, "200 °C": -128.3, "300 °C": -129.6, "400 °C": -130.8}, "paths": [{"whole_spin": "doublet", "tries": 80, "path": "The lowest found. A lower one may exist.", "stages": [{"no_barrier": "On the potential the free reactants can fall together into the products' complex with no barrier. ωB97X-D3(BJ) single points at 18 places on that approach, from +2 to -149 kJ/mol over those molecules in their lowest spins, show none over 4 kJ/mol, though one between two of them wouldn't show, and that functional and basis tend to bind more than ωB97M-V does."}], "lowest_complexes_found": [{"what": "the products' complex", "enthalpy_over_the_free_reactants_at_298_K_kJ_mol": {"ωB97M-V": -141.3, "PW6B95-D3(BJ)": -121.0, "PBE0-D3(BJ)": -114.3, "r²SCAN-D4": -90.7, "range": "50.6 kJ/mol, 43% of their mean size", "signs": "agree"}, "entropy_at_298_K_J_mol_K": -124.1, "parting": ["Ta–Cl 2.73 Å, order 0.30"], "forming": ["Si–Cl 2.10 Å, order 0.94"], "charge_on_the_first_reactants_atoms_e": -0.18, "spin_on_them": 0.99}]}], "rates": {"no_saddle": "The methods enter only by the reaction's free energy, so their agreement says nothing of the rate's error.", "°C": [100, 200, 300, 400], "log10_rate_constant_cm3_per_molecule_and_s": {"hard spheres": [-9.4, -9.3, -9.3, -9.3]}, "ωB97M-V_log10_chance_per_collision": [0.0, 0.0, 0.0, 0.0], "ωB97M-V_limited_at_300_°C_by": "the reactants' meeting, so this is only a ceiling, and the need to line up can make the real rate far lower"}, "doubts": ["An open 5d shell has strong spin–orbit coupling, which is left out, and can move these energies by tens of kJ/mol."], "run_times": ["search over shapes, conformers and spins, with the learned potential OrbMol-v2, 4 runs (4 to 6 atoms): 12 to 21 s each on 4 vCPUs (AMD EPYC).", "ωB97X-D3(BJ) relaxations and vibrations, and single points in four functionals, in PySCF (6 atoms): 623 s on 8 vCPUs (AMD EPYC).", "ωB97X-D3(BJ) relaxations and vibrations, and single points in four functionals, in PySCF, 2 runs (4 to 5 atoms): 22 to 37 s each on 4 vCPUs (AMD EPYC).", "ωB97X-D3(BJ) relaxations and vibrations, and single points in four functionals, in PySCF (5 atoms): 549 s on 16 vCPUs (AMD EPYC).", "search for a reaction's path, with the learned potential OrbMol-v2 (10 atoms): 167 s on 16 vCPUs (AMD EPYC).", "ωB97X-D3(BJ) single points along a path, in PySCF (10 atoms): 1,933 s on 8 vCPUs (AMD EPYC).", "ωB97X-D3(BJ) relaxation of a complex, its vibrations, and single points in four functionals, in PySCF, 2 runs (10 atoms): 2,407 to 2,886 s each on 8 vCPUs (AMD EPYC).", "CCSD(T) in a triple-zeta basis, and MP2 in that and a quadruple-zeta one, in PySCF, 2 runs (5 to 6 atoms): 460 to 1,364 s each on 16 vCPUs (AMD EPYC).", "CCSD(T) in a triple-zeta basis, and MP2 in that and a quadruple-zeta one, in PySCF, 2 runs (4 to 5 atoms): 16 to 24 s each on 4 vCPUs (AMD EPYC)."]}